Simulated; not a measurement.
{"formula": "Cs3MoSe3", "space_group": "C2/m", "property": "effective masses", "method": {"name": "r²SCAN+rVV10 without spin–orbit coupling or phonons, as the bare bands' conductivity masses, averaged over each edge's carriers at 300 K", "program": "The DFT code and BoltzTraP2 26.3.1", "known_error": "In our tests against HSE06 with spin–orbit coupling, r²SCAN's mean masses were 8% off for the electrons of 12 semiconductors and 13% off for the holes of nine, which were mostly too light."}, "notes": ["A carrier's mass is the harmonic mean over directions.", "The distance to the next band is the least at one k-point, among the states within 0.1 eV of the edge.", "Coordinates of k are in the reciprocal axes of the conventional cell."], "caution": "The crystal's structure or ground state is in some doubt; see the notes after the results.", "structure": {"cell": {"a": 9.761, "b": 14.016, "c": 8.814, "beta": 117.09}, "sites": [["Cs", "4e", 0.25, 0.25, 0], ["Cs", "4h", 0, 0.1646, 0.5], ["Cs", "4i", 0.2719, 0, 0.3205], ["Mo", "4i", 0.4015, 0, 0.8663], ["Se", "4i", 0.156, 0, 0.8772], ["Se", "8j", 0.0854, 0.3578, 0.2856]], "relaxed_in": "r²SCAN+rVV10", "starting_structure": "a guess, made by putting other elements into another crystal's structure, and relaxing or resizing it with learned potentials"}, "values": {"electron_mass_mₑ": 2.3, "electron_masses_by_direction_mₑ": {"at 9° from the normal to the ab plane": 1.5, "along b": 2.8, "at 9° from a": 3.4}, "electron_density_of_states_mass_mₑ": 4.3, "effective_density_of_conduction_states_at_300_K_per_cm3": 2.2e+20, "conduction_bottom_at": "near k = (0.75, 0, −0.28)", "distance_to_the_next_conduction_band_eV": 0.0, "hole_mass_mₑ": 2.9, "hole_masses_by_direction_mₑ": {"at 6° from a": 2.1, "along b": 3.5, "at 6° from the normal to the ab plane": 4.0}, "hole_density_of_states_mass_mₑ": 4.4, "effective_density_of_valence_states_at_300_K_per_cm3": 2.3e+20, "valence_top_at": "zone-boundary point k = (0, 0, 0.5)", "distance_to_the_next_valence_band_eV": 0.0}, "ground_state": {"method": "r²SCAN+rVV10", "program": "dft", "energy_above_hull_meV_per_atom": 18, "magnetic_order": "none"}, "notes_on_the_results": {"notes": ["The remaining notes are on the crystal's structure and ground state.", "At its size, the gap in r²SCAN+rVV10 is typically 20 to 40% too narrow, by our tests, and can be under half the real one."]}, "run_times": {"this_property": ["r²SCAN+rVV10 single point with band energies, 6 runs (14 atoms, 3×3×3 k-mesh): from 5 s (bands at 33 k-points) to 49 s (bands at 320 k-points) on 16 vCPUs, summing to 2.8 min.", "r²SCAN+rVV10 single point with band energies (14 atoms, 3×3×3 k-mesh, bands at 1 k-point): 22 s on 4 vCPUs (Intel Xeon).", "BoltzTraP2, band interpolation and Boltzmann transport (14 atoms, 6 bands, 620 irreducible k-points): 12 s on 4 vCPUs (Intel Xeon).", "Together these used 47 vCPU-minutes."]}}